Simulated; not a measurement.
{"film": "amorphous In–Ga–Zn oxide (In:Ga:Zn = 10:1:1)", "defect": "one added F", "series": "Added F atoms in amorphous In–Ga–Zn oxide (In:Ga:Zn = 10:1:1), from site to site", "method": "Plane-wave PAW DFT in our DFT code, at the one k-point (¼, ¼, ¼) and at the film's own fixed lattice. r²SCAN found the structures, with the middle of a smooth cutoff at 330 eV in the searches and then at 540 eV. HSE06, DD-PBE0 and HISS are single points at those structures, at 510 eV. DD-PBE0 has 1/ε∞ = 0.25 of exact exchange, by the film's calculated ε∞, and HISS is a double range-separated hybrid. An even number of electrons was relaxed without spin, and then tested for a lower magnetic state in r²SCAN, but not in the hybrids. \"HSE06, relaxed\" is no single point, but has each structure converged again in HSE06. At each charge DFT relaxed starting structures about the site. Where a first round of those gave a form of the wanted sort, with an even number of electrons, a learned potential proposed more. The lowest form of that sort was taken, which needn't be the lowest in the cell. Where hops were searched, it then settled, step by step, into any lower minimum that it reaches with its charge kept, either over less than 0.2 eV or, if that minimum is no hop away, by a way no higher than its lowest hop. The film wasn't annealed about it. Only the ion F⁻ was searched, between the film's atoms or in the place of an O that it pushes out. The first starts lay within about 3.5 Å of the chosen O, and were followed wherever they relaxed to. A hop moves the defect by over 1.5 Å, or changes which anions are bonded to each other. It keeps its charge all the way, and in r²SCAN has a barrier back of at least 0.15 eV. Ways on which the charge leaves for a band weren't aimed at, and don't count. A move of under 2.5 Å counts only if the ion both loses a metal and gains one. Changing places with an O was hardly searched. A hop may only cross the void that it's in, and leaving that can take several times as much, so the lowest doesn't show how mobile it is. A hop's barrier is r²SCAN's highest saddle over the start, with no zero-point energy or correction for images. Where it has several, those within 0.1 eV of that one were tested too, and some lower ones, as where its prefactor is large. Its rate adds the waiting time over any of them that lengthens the wait by a quarter or more in some method. An untested one may still be the slowest. A rate is along that one way, and counts no time in any minimum but the start. A hop's end may fall further. A single hop may be undone, so these aren't the activation energies of diffusion. Climbing-image nudged elastic bands (NEBs) ran towards the likeliest neighbouring minima. A saddle was sought at each hump, and any that converged was relaxed down both sides, until saddles, or NEBs with no hump, joined the two ends, or a few rounds had run. The lowest hops found are given, with each sort of end in turn. Rates are from harmonic transition-state theory with quantum modes and no thermal expansion, times Skodje and Truhlar's tunnelling factor for a parabolic barrier. A prefactor is one saddle's rate divided by exp(−barrier/kT), so it includes the zero-point energy, which the barrier leaves out. Every method's rate has r²SCAN's prefactor, in which any other mode within 15 cm⁻¹ of zero counts as 15. The modes are the whole cell's, at the lower cutoff. Structures and charges are r²SCAN's. A way that was still unjoined after a few rounds of NEBs was dropped, unless those put it under every joined hop, in which case more were run. In, Ga and Zn count as bonded to O, F or N within 2.65, 2.35 and 2.5 Å, and to Cl within 0.35 more. Two anions are bonded within 2.1 Å, or 2.3 with Cl. A metal's count of O leaves out an added O₂. Its bond to O is broken or made if it passes that length by 0.15 Å on both sides.", "film's_making": "The film is modelled by 7 cubic, periodic and stoichiometric cells of 177 atoms, with no surface and no hydrogen of their own. A learned potential cooled each from a melt, at 30 K/ps from 1,900 to 700 K, at no pressure. Most compositions were cooled more slowly, but those like this one then tend to crystallise. 1 more of this film's cells was dropped for beginning to crystallise. r²SCAN relaxed the cells to zero pressure, though a cube keeps a shear stress of about 1 GPa, and aged them: it put a vacancy (neutral, and +2) or a proton at each O, or a hydride beside each metal atom, relaxed, undid that and relaxed again, and kept any form that was over 0.04 eV lower with no O–O or metal–metal bond. A wider search can still find lower ones. A sputtered or ALD film isn't made so, and its structure may differ.", "known_errors": "At 14 sites of seven such defects in two compositions, r²SCAN's search was repeated with about twice the starts and paths. Two, of F and Cl in an O's place, found lower starts and hadn't ended. Of the others' 14 lowest barriers, eight stayed within 0.05 eV, and six fell, by 3 to 23%, so a lower hop is often missed. Converged again in cells four times as large, in r²SCAN at the lower cutoff, 13 barriers moved by 0.06 eV (root mean square; 4% of their mean), and one of them by about 20%. Another, which moves 26 atoms, didn't converge there. At the same structures, 94 r²SCAN barriers, none of them O₂'s, differed in VASP by 0.05 eV (root mean square; 4% of their mean), and the oxide ion's by 9%. Against the RPA at the same structures, 131 barriers of F, Cl, N₂ and the oxide ion differed by 8% in r²SCAN, 4% in HSE06, 5% in DD-PBE0 and 14% in HISS (root mean squares, over their mean of 1.3 eV). These defects' prefactors weren't tested, and nor was the harmonic approximation.", "lab_check": "We know of no measured barrier or rate that is surely this defect's, so these values are unchecked.", "cell": {"atoms": "In60 Ga6 Zn6 O105", "side_Å": 13.24, "film's_density_g/cm³": 6.57}, "site": "cell 3, site 87, an O that was chosen at random, apart from its cell's others", "charges": [{"charge": "−1", "start": {"it_is": "a fluoride ion", "its_anions": [{"atom": "F", "its_metals_(and_how_many_O_each_has)": "Zn at 2.10 Å (4 O), In at 2.17 Å (5 O), In at 2.35 Å (5 O)", "Bader_charge_e": -0.81}]}, "search": "21 relaxations at neighbouring places, 33 NEBs and 16 saddles, some of which may be the same", "hops": [{"hop": "F moves to another place", "its_move_Å": 2.75, "its_metals": {"kept": "none", "lost": "In2Zn", "gained": "In3"}, "saddles_on_the_way": 1, "film's_change": {"furthest_move": "F by 2.75 Å", "move_over_0.5_Å": "1 F, 10 O, 1 In and 1 Zn", "bonds_broken": "7 In–O and 1 Zn–O", "bonds_made": "5 In–O and 1 Zn–O"}, "saddle": {"its_unstable_mode_moves_most": "O", "its_anions": [{"atom": "F", "its_metals_(and_how_many_O_each_has)": "In at 2.23 Å (5 O), In at 2.32 Å (6 O), In at 2.41 Å (5 O)", "Bader_charge_e": -0.82}], "moving_O's_metals": "Zn at 2.02 Å (4 O), In at 2.20 Å (5 O), In at 2.30 Å (6 O), In at 2.60 Å (6 O), In at 2.62 Å (5 O)", "atoms_within_3.5_Å_of_the_moving_O_xyz": "O 0.00 0.00 0.00; Zn 1.62 1.03 -0.61; In -0.10 -1.60 -1.51; In -1.61 -0.78 1.44; In 1.86 -1.11 1.43; In -1.75 1.10 -1.60; O -1.20 -2.47 0.17; O -0.43 0.02 -2.83; O 2.83 -0.48 -0.51; O 0.03 -1.73 2.42; O -2.97 0.55 0.10; O 2.16 0.63 2.51; O -0.65 2.56 2.16; O 1.63 2.10 -2.20", "imaginary_wavenumber_cm⁻¹": 74}, "end": {"it_is": "a fluoride ion", "its_anions": [{"atom": "F", "its_metals_(and_how_many_O_each_has)": "In at 2.20 Å (5 O), In at 2.24 Å (6 O), In at 2.51 Å (5 O)", "Bader_charge_e": -0.82}]}, "end_over_the_start_eV": {"r²SCAN": 0.89, "HSE06": 0.81, "DD-PBE0": 0.82, "HISS": 0.76, "HSE06, relaxed": 0.79}, "barrier_eV": {"r²SCAN": 1.04, "HSE06": 1.04, "DD-PBE0": 1.04, "HISS": 1.1, "HSE06, relaxed": 1.03}, "barrier's_range_across_methods": {"eV": 0.07, "percent_of_their_mean": 7}, "zero-point_change_eV": -0.02, "rates": {"100 °C": {"prefactor_THz": 330.0, "log10_of_the_rate_per_second": {"r²SCAN": 0.5, "HSE06": 0.4, "DD-PBE0": 0.4, "HISS": -0.4, "HSE06, relaxed": 0.6}, "range_in_decades": 1.0}, "250 °C": {"prefactor_THz": 340.0, "log10_of_the_rate_per_second": {"r²SCAN": 4.5, "HSE06": 4.5, "DD-PBE0": 4.5, "HISS": 3.9, "HSE06, relaxed": 4.6}, "range_in_decades": 0.7}, "400 °C": {"prefactor_THz": 350.0, "log10_of_the_rate_per_second": {"r²SCAN": 6.7, "HSE06": 6.7, "DD-PBE0": 6.7, "HISS": 6.3, "HSE06, relaxed": 6.8}, "range_in_decades": 0.6}}, "notes": ["Much of the cell rearranges on the way, so its barrier and prefactor may depend strongly on the cell's size."]}, {"hop": "F moves to another place", "its_move_Å": 2.81, "its_metals": {"kept": "In", "lost": "InZn", "gained": "In2"}, "saddles_on_the_way": 1, "film's_change": {"furthest_move": "F by 2.81 Å", "move_over_0.5_Å": "1 F, 13 O, 1 In and 1 Zn", "bonds_broken": "6 In–O and 1 Zn–O", "bonds_made": "9 In–O and 1 Zn–O"}, "saddle": {"its_unstable_mode_moves_most": "F", "its_anions": [{"atom": "F", "its_metals_(and_how_many_O_each_has)": "In at 2.06 Å (5 O), In at 2.21 Å (5 O), In at 2.63 Å (6 O)", "Bader_charge_e": -0.79}], "atoms_within_3.5_Å_of_the_moving_F_xyz": "F 0.00 0.00 0.00; In 0.01 1.44 1.47; In -1.35 -0.76 -1.58; O -0.49 -2.27 -0.36; O 0.06 0.57 -2.38; O 2.01 1.55 0.33; In 1.01 -2.07 1.26; O -2.01 0.82 1.57; O 0.23 -0.63 2.60; In 2.04 0.72 -1.95; O -0.10 3.34 0.56", "imaginary_wavenumber_cm⁻¹": 87}, "end": {"it_is": "a fluoride ion", "its_anions": [{"atom": "F", "its_metals_(and_how_many_O_each_has)": "In at 2.14 Å (6 O), In at 2.16 Å (4 O), In at 2.60 Å (5 O)", "Bader_charge_e": -0.8}]}, "end_over_the_start_eV": {"r²SCAN": 0.69, "HSE06": 0.75, "DD-PBE0": 0.75, "HISS": 0.79, "HSE06, relaxed": 0.68}, "barrier_eV": {"r²SCAN": 1.44, "HSE06": 1.44, "DD-PBE0": 1.44, "HISS": 1.52, "HSE06, relaxed": 1.45}, "barrier's_range_across_methods": {"eV": 0.08, "percent_of_their_mean": 6}, "zero-point_change_eV": -0.01, "rates": {"100 °C": {"prefactor_THz": 61.0, "log10_of_the_rate_per_second": {"r²SCAN": -5.7, "HSE06": -5.7, "DD-PBE0": -5.7, "HISS": -6.8, "HSE06, relaxed": -5.8}, "range_in_decades": 1.1}, "250 °C": {"prefactor_THz": 65.0, "log10_of_the_rate_per_second": {"r²SCAN": -0.1, "HSE06": -0.1, "DD-PBE0": -0.1, "HISS": -0.9, "HSE06, relaxed": -0.2}, "range_in_decades": 0.8}, "400 °C": {"prefactor_THz": 66.0, "log10_of_the_rate_per_second": {"r²SCAN": 3.0, "HSE06": 3.0, "DD-PBE0": 3.0, "HISS": 2.4, "HSE06, relaxed": 3.0}, "range_in_decades": 0.6}}, "notes": ["Much of the cell rearranges on the way, so its barrier and prefactor may depend strongly on the cell's size."]}], "barriers_of_the_other_hops_that_were_found,_in_r²SCAN_at_the_lower_cutoff_eV": [1.65, 2.14]}], "note_on_the_runs": "A run of rough relaxations has up to four, with the time of all and the steps of the longest.", "run_times": ["rough r²SCAN relaxations of a search, in our DFT code, 6 runs (178 atoms): 236 to 2,529 s each on 4 vCPUs (AMD EPYC, Intel Xeon).", "rough r²SCAN bands, with their saddles and descents, in our DFT code, 33 runs (178 atoms): 398 to 3,533 s each on 4 vCPUs (AMD EPYC, Intel Xeon).", "r²SCAN saddle search and single point, in our DFT code, 2 runs (178 atoms): 303 to 646 s each on 8 vCPUs (AMD EPYC, Intel Xeon).", "single points in HSE06, DD-PBE0, HISS, with the search for lower states, in our DFT code, 4 runs (178 atoms): 41 to 46 s each on one H100.", "HSE06 saddle search and single point, in our DFT code, 2 runs (178 atoms): 32 to 35 s each on one H100.", "r²SCAN relaxation and single point, in our DFT code, 2 runs (178 atoms): 260 to 709 s each on 8 vCPUs (AMD EPYC, Intel Xeon).", "HSE06 relaxation and single point, in our DFT code, 2 runs (178 atoms): 23 to 38 s each on one H100.", "the whole cell's rough r²SCAN force constants, by finite differences, in our DFT code, 3 runs (178 atoms): 235 to 285 s each on one H100."]}